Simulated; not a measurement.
{"property": "binding of a point defect to a dislocation", "host": "Ir", "host_structure": "fcc", "dislocation": "1/2⟨110⟩ 60° dislocation", "burgers_vector": "1/2⟨110⟩, 2.71 Å long", "line": "⟨110⟩", "glide_plane": "{111}", "defect": "Co in place of Ir", "series": ["Substitutes for Ir, and its vacancy, at the 1/2⟨110⟩ 60° dislocation in Ir, by defect", "Co in place of Ir at the dislocations of Ir, by dislocation", "Substitutional Co at the 1/2⟨110⟩ 60° dislocation in fcc elements, by host"], "definition": "The defect's energy in the perfect crystal less that at its best place found at the core, each over the same cell without it, so that a positive value means attraction. The defect is defined by the atoms added and removed, and may take any shape.", "cell": "A periodic cell of 630 atoms, 8.1 Å long along the line, has two straight dislocations of opposite sign. Each lies 24 Å from the nearest other, and the cell was strained to cancel its mean normal stresses across the line, which leaves shear stresses of up to 2.5 GPa. Like dislocations repeat every 41 Å on a glide plane, which makes a split or spread core narrower than a lone one. One dislocation takes the defect.", "method": "Plane-wave PAW DFT in our DFT code, at 0 K, with no vibrations or spin–orbit coupling. Every run has a cutoff of 330 eV (the middle of its fade, and below the program's default for many elements), with our DFT code's larger frozen core for Ir, and Gaussian smearing of 0.25 eV. PBEsol relaxed the structures, at its own lattice. The values in r²SCAN and RPBE are single points on those, scaled to each one's own volume. Each supercell's energy follows our DFT code's search for lower electronic states, magnetic ones included. The reference is a perfect supercell of 243 atoms with the same length along the line. Forces are under 0.02 eV/Å, with the atoms over 11 Å across the line from the defect held, on a 1×1×2 k-mesh that is shifted by a quarter step. Half-shifted meshes of 1×2×7 and 3×3×8 in the two cells, run from the same moments with no new search, change PBEsol's binding by +0.01 eV, which is added to each method's value. They also decide between places within 0.08 eV.", "search": "At the core the learned potential PET-OMat made 42 relaxations, from unlike sites and from random leaps. DFT relaxed 5 structures: the lowest of those and some sites picked for their strain or bonding. The perfect crystal was searched likewise, with 1 in DFT.", "known_errors": "This kind of calculation narrowly missed its check against measurements. r²SCAN gave 9 of 13 bindings within a factor of 1.5 (median error 18%), while H in Al, N in Fe, O in Ta and Ag in Al were 36 to 70% too weak. Differences between like cases had 13 of 16 signs right, but a median error of 53%, where 50% was allowed. That covers only the hosts Al, Fe, Ni, Cu, Ag, Ta and W. In a test with embedded-atom potentials, this cell bound a vacancy 15% more strongly in Al and 26% more strongly in Cu than a cell over twice as wide. In 5 DFT repeats, a line at least half as long again changed the binding by 0.015 eV (3%) on average. In 11 random cases, a search twice as wide and from another seed changed none by over 0.03 eV (3%). On nine bindings in Al, Cu, Mo and W, eight of them in smaller cells, r²SCAN in VASP differed by 0.012 eV (2%) on average, and by at most 0.035 eV (9%). On 27 in Al, Nb and Ta it differed by 0.029 eV (4%) on average, and most for Fe, whose moments differed too: by 0.12 eV (14%) in Ta, and by 0.23 eV in Nb, where our DFT code found no binding. In 58 tests of r²SCAN, PBEsol and RPBE on small cells, these settings gave forces within 0.5% of those at 600 eV with the default cores.", "doubts": ["Some of these results are doubtful; see the notes after them."], "binding_energy_eV": {"PBEsol": 0.51, "r²SCAN": 0.37, "RPBE": 0.39}, "agreement": "All find attraction. They span 0.14 eV, or 33% of their mean size.", "by_place": {"about": "PBEsol's binding at each unlike place that it relaxed, on the relaxations' mesh, plus the finer meshes' change of the best place's binding. So the other rows can be 0.1 eV off.", "columns": ["x from the core's middle (Å)", "y", "the clean site's volume (% over the crystal's)", "nearest atoms", "binding (eV)"], "rows": [[-3.5, -1.0, -2.1, "11 Ir at 2.52–2.74 Å", 0.51], [-1.2, -1.0, -1.8, "11 Ir at 2.52–2.77 Å", 0.49], [-2.7, -3.2, -3.2, "12 Ir at 2.57–2.73 Å", 0.34], [0.3, -12.1, -0.2, "12 Ir at 2.67–2.70 Å", 0.05, "between the dislocations"], [-3.3, 1.3, 8.2, "12 Ir at 2.58–3.06 Å", -0.01]]}, "structures_in_PBEsol": {"about": "Of the main states. Atoms are given in Å from the guest, with z along the line, and at the core y normal to {111}. The crystal's nearest neighbours are 2.71 Å apart. A Löwdin charge depends on its basis, and suits only a comparison of the two places.", "clean_core": {"atoms_unlike_the_crystal's_by_common_neighbour_analysis_in_2.71_ang_of_line": {"hcp": 7, "other": 3}}, "at_the_core": {"ang_from_the_core's_middle": 3.6, "side": "the extra half-plane's (compressed)", "clean_site's_Voronoi_volume_percent_over_the_crystal's": -2.1, "nearest_atoms": "11 Ir at 2.52–2.74 Å", "ang_off_its_site": 0.05, "host_atoms_that_moved_over_0.3_bonds": 0, "Lowdin_charge_e": 0.32, "moment_added_to_the_cell_muB": 0.4, "guest's_Hirshfeld_moment_muB": 0.36, "atoms": ["Co 0.00 0.00 0.00", "Ir 2.17 0.08 1.29", "Ir -2.16 0.14 -1.31", "Ir 2.16 0.09 -1.35", "Ir -2.17 0.12 1.34", "Ir 0.72 -2.15 1.24", "Ir 0.08 2.27 -1.24", "Ir -1.52 -2.12 -0.07", "Ir 0.73 -2.16 -1.44", "Ir 0.14 2.30 1.43", "Ir 0.00 0.03 2.72", "Ir 0.00 0.02 -2.74", "Ir -2.44 2.41 0.09", "Ir 2.68 2.34 0.11", "Ir 2.98 -2.16 -0.15", "Ir -1.53 -2.12 2.64", "Ir -1.53 -2.12 -2.77"]}, "in_the_perfect_crystal": {"nearest_atoms": "12 Ir at 2.68–2.69 Å", "ang_off_its_site": 0.0, "host_atoms_that_moved_over_0.3_bonds": 0, "Lowdin_charge_e": 0.37, "moment_added_to_the_cell_muB": 1.2, "guest's_Hirshfeld_moment_muB": 1.01, "atoms": ["Co 0.00 0.00 0.00", "Ir -2.32 0.00 -1.34", "Ir 0.77 -2.19 -1.34", "Ir -0.77 2.19 -1.34", "Ir -2.32 0.00 1.34", "Ir 2.32 0.00 -1.34", "Ir 2.32 0.00 1.34", "Ir -0.77 2.19 1.34", "Ir 0.78 -2.19 1.34", "Ir -1.55 -2.19 0.00", "Ir 1.55 2.19 0.00", "Ir 0.00 0.00 -2.69", "Ir 0.00 0.00 2.69", "Ir -1.56 -2.20 -2.70", "Ir 3.12 -2.21 0.00", "Ir -3.12 2.21 0.00", "Ir 1.56 2.20 -2.70", "Ir -1.56 -2.20 2.70", "Ir 1.56 2.20 2.70"]}}, "notes_on_the_results": {"doubts": ["The defect's moment at the core is 2.0 μB in r²SCAN, but its structure was relaxed with 0.4."]}, "run_times": ["PBEsol relaxation of the host alone in the dipole's cell, with a search for lower electronic states, in our DFT code (630 atoms): 256 s on one H200.", "a search of a defect's sites and shapes, with the learned potential PET-OMat, 2 runs (243 to 630 atoms): 49 to 100 s each on 16 vCPUs (AMD EPYC).", "PBEsol relaxation of the defect in the dipole's cell, with a search for lower electronic states, in our DFT code, 4 runs (630 atoms): 185 to 298 s each on one H100.", "PBEsol relaxation of the defect in the dipole's cell, with a search for lower electronic states, in our DFT code (630 atoms): 186 s on one H200.", "PBEsol single point of the host alone in the dipole's cell, on a finer mesh, in our DFT code (630 atoms): 186 s on one H100.", "PBEsol single point of the defect in the dipole's cell, on a finer mesh, in our DFT code, which lacked memory, which ended unfinished, 2 runs: 2 to 3 s each on 32 vCPUs (AMD EPYC).", "PBEsol single point of the host alone in the dipole's cell, on a finer mesh, in our DFT code (630 atoms): 92 s on one H200.", "PBEsol single point of the defect in the dipole's cell, on a finer mesh, in our DFT code, 2 runs (630 atoms): 266 to 349 s each on one H100.", "r²SCAN single point of the defect in the dipole's cell, with a search for lower electronic states, in our DFT code (630 atoms): 7,374 s on 60 vCPUs (AMD EPYC).", "r²SCAN single point of the host alone in the dipole's cell, with a search for lower electronic states, in our DFT code (630 atoms): 294 s on one H200.", "RPBE single point of the defect in the dipole's cell, with a search for lower electronic states, in our DFT code (630 atoms): 144 s on one H100.", "RPBE single point of the host alone in the dipole's cell, with a search for lower electronic states, in our DFT code (630 atoms): 198 s on one H200.", "PBEsol relaxation of the host alone in the perfect supercell, with a search for lower electronic states, in our DFT code (243 atoms): 751 s on 16 vCPUs (AMD EPYC).", "PBEsol relaxation of the defect in the perfect supercell, with a search for lower electronic states, in our DFT code (243 atoms): 755 s on 16 vCPUs (AMD EPYC).", "PBEsol single point of the host alone in the perfect supercell, on a finer mesh, in our DFT code (243 atoms): 41 s on one H200.", "PBEsol single point of the defect in the perfect supercell, on a finer mesh, in our DFT code (243 atoms): 110 s on one H100.", "r²SCAN single point of the defect in the perfect supercell, with a search for lower electronic states, in our DFT code (243 atoms): 645 s on 16 vCPUs (AMD EPYC).", "r²SCAN single point of the host alone in the perfect supercell, with a search for lower electronic states, in our DFT code (243 atoms): 1,219 s on 16 vCPUs (AMD EPYC).", "RPBE single point of the defect in the perfect supercell, with a search for lower electronic states, in our DFT code (243 atoms): 433 s on 16 vCPUs (AMD EPYC).", "RPBE single point of the host alone in the perfect supercell, with a search for lower electronic states, in our DFT code (243 atoms): 890 s on 16 vCPUs (AMD EPYC)."]}